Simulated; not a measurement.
{"series": "Solutes and the host's own atoms diffusing along the (10-13)[1-210] symmetric tilt boundary of Co (hcp)", "what_changes": "the moving element", "about": "These values are gathered from the members' own records, and the series may have further members that aren't given here. A pair of members is compared in the methods that have both. The methods disagree on it if two put it in opposite orders, each by more than any stated margin, and it's otherwise too close to tell if one is within that margin. Signs are counted likewise. A percentage is null where the mean size is within the margin. Agreement between methods doesn't show that they're right.", "quantities": [{"quantity": "activation energy in the easiest direction, in eV", "methods_and_checks": ["Each activation energy counts from the lowest state in its own cell, so a boundary that binds the mover can have a higher one than the crystal and still carry more. H, B, C, N and O were made to travel only as interstitials. This sort missed its lab check, of activation energies in metals. Differences between guests in one metal were off by 0.41 eV, or 148% of their measured size. Differences between metals' self-diffusion were off by 0.50 eV, or 54% of their measured size. Most guests' measurements are of the triple product, which includes segregation, and were compared with the route's top over the guest in the perfect crystal. The median of three of our higher-energy boundaries stood for a polycrystal. Each was taken in its easiest direction, though a real polycrystal needs the harder ones too."], "members": [{"member": "H"}, {"member": "C"}, {"member": "N"}, {"member": "O"}, {"member": "P"}, {"member": "S"}, {"member": "Co's own atoms"}, {"member": "Cu"}, {"member": "W"}]}, {"quantity": "segregation energy of the lowest state, in eV (negative where it's bound)", "methods_and_checks": ["Each activation energy counts from the lowest state in its own cell, so a boundary that binds the mover can have a higher one than the crystal and still carry more. H, B, C, N and O were made to travel only as interstitials. This sort missed its lab check, of activation energies in metals. Differences between guests in one metal were off by 0.41 eV, or 148% of their measured size. Differences between metals' self-diffusion were off by 0.50 eV, or 54% of their measured size. Most guests' measurements are of the triple product, which includes segregation, and were compared with the route's top over the guest in the perfect crystal. The median of three of our higher-energy boundaries stood for a polycrystal. Each was taken in its easiest direction, though a real polycrystal needs the harder ones too."], "members": [{"member": "H"}, {"member": "C"}, {"member": "N"}, {"member": "O"}, {"member": "P"}, {"member": "S"}, {"member": "Cu"}, {"member": "W"}]}, {"quantity": "activation energy in the easiest direction less the perfect crystal's, in eV", "methods_and_checks": ["Each activation energy counts from the lowest state in its own cell, so a boundary that binds the mover can have a higher one than the crystal and still carry more. H, B, C, N and O were made to travel only as interstitials. This sort missed its lab check, of activation energies in metals. Differences between guests in one metal were off by 0.41 eV, or 148% of their measured size. Differences between metals' self-diffusion were off by 0.50 eV, or 54% of their measured size. Most guests' measurements are of the triple product, which includes segregation, and were compared with the route's top over the guest in the perfect crystal. The median of three of our higher-energy boundaries stood for a polycrystal. Each was taken in its easiest direction, though a real polycrystal needs the harder ones too."], "members": [{"member": "H"}, {"member": "C"}, {"member": "N"}, {"member": "O"}, {"member": "P"}, {"member": "S"}, {"member": "Co's own atoms"}, {"member": "Cu"}, {"member": "W"}]}, {"quantity": "activation energy of that mover's dilute flux in the easiest direction less the perfect crystal's, in eV (with the segregation energy counted)", "methods_and_checks": ["Each activation energy counts from the lowest state in its own cell, so a boundary that binds the mover can have a higher one than the crystal and still carry more. H, B, C, N and O were made to travel only as interstitials. This sort missed its lab check, of activation energies in metals. Differences between guests in one metal were off by 0.41 eV, or 148% of their measured size. Differences between metals' self-diffusion were off by 0.50 eV, or 54% of their measured size. Most guests' measurements are of the triple product, which includes segregation, and were compared with the route's top over the guest in the perfect crystal. The median of three of our higher-energy boundaries stood for a polycrystal. Each was taken in its easiest direction, though a real polycrystal needs the harder ones too."], "members": [{"member": "H"}, {"member": "C"}, {"member": "N"}, {"member": "O"}, {"member": "P"}, {"member": "S"}, {"member": "Cu"}, {"member": "W"}]}]}